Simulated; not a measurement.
{"material": "Pnma SrCaGe(001) on Cmc2₁ Mg₂PN₃(100)", "family": "junctions of semiconductors and insulators", "design": {"substrate": "Mg2PN3", "film": "SrCaGe", "fit": 1}, "method": "One abrupt interface between two stoichiometric slabs in vacuum, at 0 K, with the film strained to the substrate. Indices are on the axes of each space group's standard setting. Each crystal was relaxed beforehand in r²SCAN+rVV10 in VASP. The learned potential PET-MAD ranked its faces and endings, and with D3 chose the arrangement, and but for magnetic metals and some other magnets set the film's thinning and inner displacements and each slab's far face, which DFT holds as they are. r²SCAN+rVV10 in our DFT code (PAW, 480 eV, dipole correction) relaxed up to 6 Å on each side of the interface, and the same atoms of each slab alone, for up to three pairs of endings. The values are those of the pair with the highest work of separation less the cost of its two cuts, which is the potential's less what the bare slabs gain in DFT. Band edges are those of the unstrained bulk crystals in HSE06, plus any spin–orbit shift from r²SCAN in VASP, lined up by the atoms' potentials in each slab's middle, and followed to the interface along any field there.", "check_against_measurements": {"summary": "The valence offsets were compared with published measurements on 103 pairs, whatever face was measured, and the conduction offsets on 40, many of them derived from measured gaps. They were 0.91 and 0.93 eV off (root mean square). Half of the valence offsets were within 0.38 eV, but 19 missed by over 1 eV, and the worst by 3.9 eV. Sorted afterwards, those with a face that is said to be made neutral by a partly filled plane, or with a warning of a field, did no better than predicting no change, and those with a gap of over 6 eV were about 1.2 eV off. The work and the dipole are unchecked. About a fifth of the library was added after this comparison: most of its magnets, ordered alloys and semimetals, every crystal of over 24 atoms, and those with Pr, Nd or a noble gas.", "properties": {"valence offset": {"bar": "missed, with a mean error in a change of 0.92 eV, against a bar of 0.35 and 1.76 for predicting no change", "least_change_taken_as_resolved": "0.95 eV"}, "conduction offset": {"bar": "missed, with a mean error in a change of 0.70 eV, against a bar of 0.35 and 1.42 for predicting no change", "least_change_taken_as_resolved": "0.95 eV"}}}, "warnings": ["Nothing tests how far the two crystals would react in time, or whether this interface could be grown. Other faces, endings or oxygen contents can give very different values."], "caution": "Some of these results are doubtful; see the notes after them.", "substrate": {"formula": "Mg2PN3", "space_group": "Cmc2_1", "lattice_lengths_A": [9.699, 5.637, 4.687], "face": "(100)", "cells_in_the_ending": 1, "outer_planes_before_relaxing": "Mg₂N₂, P₂N₂ at 1.6 Å, Mg₂N₂ at 3.1 Å", "on_the_relaxed_bare_face": "each element's outermost atom lies at a depth of 0.0 Å for Mg, 0.1 Å for N and 1.5 Å for P", "hse06_gap_eV": 5.15, "r2scan_rvv10_gap_without_spin_orbit_coupling_eV": 4.32, "spin_orbit_coupling_included": false, "bare_ionisation_energy_eV": 4.45, "bare_electron_affinity_eV": -0.7}, "film": {"formula": "SrCaGe", "space_group": "Pnma", "lattice_lengths_A": [8.089, 4.923, 9.116], "face": "(001)", "cells_in_the_ending": 1, "outer_planes_before_relaxing": "Sr, CaGe at 0.8 Å, CaGe at 2.5 Å", "on_the_relaxed_bare_face": "each element's outermost atom lies at a depth of 0.0 Å for Sr, 0.8 Å for Ge and 0.9 Å for Ca", "note": "The lattice lengths are the unstrained crystal's, and the bare levels the strained film's.", "hse06_gap_eV": 0.86, "r2scan_rvv10_gap_without_spin_orbit_coupling_eV": 0.73, "spin_orbit_coupling_included": true, "bare_ionisation_energy_eV": 2.69, "bare_electron_affinity_eV": 1.83}, "fit": "2 cells of SrCaGe(001) on 3 of Mg₂PN₃(100), with [010] along [001], in 79.3 Å² and 204 atoms; the film is strained by +4.5% and −4.8% in the plane and +0.8% along its normal", "values": {"valence_offset_eV": 2.36, "conduction_offset_eV": -1.93, "work_of_separation_J_per_m2": 0.91, "shortest_distance_across_A": 2.45, "interface_dipole_eV": 0.6, "alignment": "straddling (type I), with the lower conduction edge in SrCaGe and the higher valence edge in SrCaGe"}, "standard_errors": {}, "definitions": {"valence_offset_eV": "The film's valence edge less the substrate's.", "conduction_offset_eV": "The film's conduction edge less the substrate's.", "work_of_separation_J_per_m2": "The energy to part the interface into two relaxed slabs, with the film still strained.", "shortest_distance_across_A": "The shortest distance between an atom of the substrate and one of the film.", "interface_dipole_eV": "How far joining raises the film's levels against the substrate's, from where a common vacuum level puts them."}, "search": ["the learned potential PET-MAD, with D3's dispersion, relaxed 32 placings, and has a work of separation of 0.91 J/m² for this one", "Mg₂PN₃ ends, before relaxing and in one cell of its face, in Mg₂N₂, P₂N₂ at 1.6 Å, Mg₂N₂ at 3.1 Å", "SrCaGe ends, before relaxing and in one cell of its face, in Sr, CaGe at 0.8 Å, CaGe at 2.5 Å"], "other_endings": [], "bonding": "shortest distance across 2.45 Å (Ca–N, the film's atom first); contacts within 1.17 times their covalent radii and 0.7 Å of both atoms' shortest: Ca–N 3.8 per nm² at 2.45–2.86 Å, Sr–N 3.8 per nm² at 2.52–2.97 Å, Ge–Mg 2.5 per nm² at 2.67–2.81 Å, Sr–P 1.3 per nm² at 3.13 Å, Sr–Mg 1.3 per nm² at 3.20 Å, Ca–Mg 3.8 per nm² at 3.35–3.51 Å", "structure": {"cell_A": [[4.687, 0.0, 0.0], [0.0, 16.911, 0.0], [0.0, 0.0, 56.0]], "symbols": "Mg Mg N N P P N N N N Mg Mg Mg Mg N N P P N N N N Mg Mg Mg Mg N N P P N N N N Mg Mg Mg Mg N N P P N N N N Mg Mg Mg Mg N N P P N N N N Mg Mg Mg Mg N N P P N N N N Mg Mg Mg Mg N N P P N N N N Mg Mg Mg Mg N N P P N N N N Mg Mg Mg Mg N N P P N N N N Mg Mg Mg Mg N N P P N N N N Mg Mg Mg Mg N N P P N N N N Mg Mg Mg Mg N N P P N N N N Mg Mg Sr Ge Ca Ca Ge Sr Sr Ge Ca Ca Ge Sr Sr Ge Ca Ca Ge Sr Sr Ge Ca Ca Ge Sr Sr Ge Ca Ca Ge Sr Sr Ge Ca Ca Ge Sr Sr Ge Ca Ca Ge Sr Sr Ge Ca Ca Ge Sr Sr Ge Ca Ca Ge Sr Sr Ge Ca Ca Ge Sr", "substrate_atoms": 144, "positions_from_the_learned_potential_A": [[2.38, 1.9, 7.49], [0.04, 3.74, 7.49], [4.47, 1.73, 7.59], [2.13, 3.91, 7.59], [2.45, 4.71, 8.96], [0.1, 0.93, 8.96], [4.11, 5.02, 8.98], [1.77, 0.61, 8.98], [2.11, 3.92, 10.35], [4.46, 1.71, 10.35], [4.68, 3.76, 10.57], [2.33, 1.88, 10.58], [2.34, 4.7, 12.25], [4.68, 0.94, 12.25], [4.45, 4.53, 12.47], [2.11, 1.11, 12.47], [2.44, 1.91, 13.84], [0.1, 3.73, 13.84], [4.11, 2.2, 13.84], [1.76, 3.44, 13.84], [2.11, 1.11, 15.2], [4.45, 4.53, 15.2], [4.68, 0.94, 15.42], [2.34, 4.7, 15.42], [2.34, 1.88, 17.1], [4.68, 3.75, 17.1], [4.45, 1.71, 17.32], [2.11, 3.93, 17.32], [2.44, 4.72, 18.68], [0.1, 0.91, 18.68], [4.11, 5.02, 18.68], [1.76, 0.62, 18.68], [2.11, 3.93, 20.05], [4.45, 1.71, 20.05], [4.67, 3.75, 20.27], [2.34, 1.88, 20.23], [2.32, 4.54, 21.97], [4.67, 1.01, 22.0], [4.45, 4.43, 22.23], [2.13, 1.23, 22.15], [2.44, 1.91, 23.58], [0.07, 3.76, 23.69], [4.09, 2.21, 23.72], [1.76, 3.48, 23.77], [2.06, 0.99, 24.83], [4.38, 4.67, 25.0], [0.01, 0.82, 25.23], [2.4, 5.39, 24.66], [2.38, 7.53, 7.49], [0.04, 9.38, 7.49], [4.47, 7.37, 7.59], [2.13, 9.55, 7.59], [2.45, 10.34, 8.96], [0.1, 6.57, 8.96], [4.11, 10.66, 8.98], [1.77, 6.25, 8.98], [2.11, 9.56, 10.35], [4.46, 7.35, 10.35], [4.68, 9.4, 10.57], [2.33, 7.51, 10.58], [2.34, 10.34, 12.25], [4.68, 6.57, 12.25], [4.45, 10.16, 12.47], [2.11, 6.75, 12.47], [2.44, 7.54, 13.84], [0.1, 9.37, 13.84], [4.11, 7.84, 13.84], [1.76, 9.08, 13.84], [2.11, 6.75, 15.2], [4.45, 10.16, 15.2], [4.68, 6.57, 15.42], [2.34, 10.34, 15.42], [2.34, 7.52, 17.1], [4.68, 9.39, 17.1], [4.45, 7.35, 17.32], [2.11, 9.56, 17.32], [2.44, 10.36, 18.68], [0.1, 6.55, 18.68], [4.11, 10.65, 18.68], [1.76, 6.26, 18.68], [2.11, 9.56, 20.05], [4.45, 7.35, 20.05], [0.02, 9.37, 20.15], [2.33, 7.5, 20.33], [2.39, 10.52, 21.76], [4.68, 6.47, 22.0], [4.44, 10.33, 21.87], [2.09, 6.56, 22.44], [2.47, 7.75, 23.49], [0.1, 9.5, 23.16], [4.11, 7.97, 23.26], [1.75, 9.19, 23.15], [2.19, 7.44, 25.08], [4.42, 10.16, 24.55], [0.03, 8.17, 25.36], [2.34, 10.22, 24.95], [2.38, 13.17, 7.49], [0.04, 15.02, 7.49], [4.47, 13.0, 7.59], [2.13, 15.18, 7.59], [2.45, 15.98, 8.96], [0.1, 12.21, 8.96], [4.11, 16.3, 8.98], [1.77, 11.89, 8.98], [2.11, 15.2, 10.35], [4.46, 12.99, 10.35], [4.68, 15.04, 10.57], [2.33, 13.15, 10.58], [2.34, 15.97, 12.25], [4.68, 12.21, 12.25], [4.45, 15.8, 12.47], [2.11, 12.38, 12.47], [2.44, 13.18, 13.84], [0.1, 15.01, 13.84], [4.11, 13.47, 13.84], [1.76, 14.71, 13.84], [2.11, 12.38, 15.2], [4.45, 15.8, 15.2], [4.68, 12.21, 15.42], [2.34, 15.97, 15.42], [2.34, 13.16, 17.1], [4.68, 15.03, 17.1], [4.45, 12.98, 17.32], [2.11, 15.2, 17.32], [2.44, 16.0, 18.68], [0.1, 12.19, 18.68], [4.11, 16.29, 18.68], [1.76, 11.89, 18.68], [2.11, 15.2, 20.05], [4.45, 12.98, 20.05], [4.66, 15.06, 20.31], [2.34, 13.18, 20.25], [2.31, 16.0, 22.01], [0.01, 12.33, 21.94], [4.46, 15.84, 22.32], [2.1, 12.48, 22.2], [2.45, 13.17, 23.61], [0.11, 14.98, 23.68], [4.12, 13.45, 23.61], [1.78, 14.71, 23.66], [2.13, 12.31, 24.97], [4.46, 15.66, 25.12], [0.02, 12.06, 25.08], [2.37, 15.95, 25.19], [4.67, 12.38, 48.51], [2.33, 14.2, 47.68], [2.33, 8.79, 47.66], [4.67, 15.06, 46.17], [4.67, 9.78, 45.97], [2.33, 12.16, 45.26], [2.33, 7.94, 43.93], [4.67, 13.97, 43.31], [4.67, 10.75, 42.92], [2.33, 13.25, 41.62], [2.32, 10.04, 41.23], [4.67, 16.05, 40.65], [4.67, 11.82, 39.31], [2.33, 14.27, 38.72], [2.33, 9.03, 38.33], [4.67, 14.98, 37.03], [4.67, 9.74, 36.64], [2.33, 12.19, 36.06], [2.33, 7.96, 34.71], [4.67, 13.97, 34.13], [4.67, 10.75, 33.74], [2.33, 13.25, 32.44], [2.32, 10.04, 32.05], [4.66, 16.0, 31.43], [4.67, 11.61, 30.27], [2.31, 14.37, 29.55], [2.33, 8.14, 27.71], [4.64, 15.22, 27.6], [0.02, 9.92, 27.5], [2.32, 12.09, 27.52], [4.67, 3.92, 48.51], [2.33, 5.74, 47.68], [2.33, 0.33, 47.66], [4.67, 6.6, 46.17], [4.67, 1.32, 45.97], [2.33, 3.7, 45.26], [2.33, 16.4, 43.93], [4.67, 5.51, 43.31], [4.67, 2.3, 42.92], [2.33, 4.8, 41.62], [2.32, 1.59, 41.23], [4.67, 7.59, 40.65], [4.67, 3.36, 39.31], [2.33, 5.81, 38.72], [2.33, 0.57, 38.33], [4.67, 6.53, 37.03], [4.67, 1.28, 36.64], [2.33, 3.73, 36.06], [2.33, 16.42, 34.71], [4.67, 5.51, 34.13], [4.67, 2.3, 33.74], [2.33, 4.8, 32.44], [2.32, 1.59, 32.05], [4.68, 7.73, 30.94], [4.66, 3.27, 30.21], [2.31, 5.54, 29.21], [2.31, 0.45, 29.31], [4.64, 5.34, 27.33], [4.65, 1.29, 27.88], [2.34, 2.77, 26.58]], "relaxed_positions_A": [[2.38, 1.9, 7.49], [0.04, 3.74, 7.49], [4.47, 1.73, 7.59], [2.13, 3.91, 7.59], [2.45, 4.71, 8.96], [0.1, 0.93, 8.96], [4.11, 5.02, 8.98], [1.77, 0.61, 8.98], [2.11, 3.92, 10.35], [4.46, 1.71, 10.35], [4.68, 3.76, 10.57], [2.33, 1.88, 10.58], [2.34, 4.7, 12.25], [4.68, 0.94, 12.25], [4.45, 4.53, 12.47], [2.11, 1.11, 12.47], [2.44, 1.91, 13.84], [0.1, 3.73, 13.84], [4.11, 2.2, 13.84], [1.76, 3.44, 13.84], [2.11, 1.11, 15.2], [4.45, 4.53, 15.2], [4.68, 0.94, 15.42], [2.34, 4.7, 15.42], [2.34, 1.88, 17.1], [4.68, 3.75, 17.1], [4.45, 1.71, 17.32], [2.11, 3.93, 17.32], [2.44, 4.72, 18.68], [0.1, 0.91, 18.68], [4.11, 5.02, 18.68], [1.76, 0.62, 18.68], [2.11, 3.93, 20.05], [4.45, 1.71, 20.05], [4.67, 3.75, 20.28], [2.34, 1.88, 20.24], [2.31, 4.55, 21.99], [4.66, 1.01, 22.02], [4.45, 4.42, 22.24], [2.13, 1.23, 22.15], [2.43, 1.9, 23.59], [0.07, 3.75, 23.71], [4.09, 2.2, 23.72], [1.75, 3.47, 23.77], [2.04, 0.97, 24.83], [4.39, 4.66, 25.01], [-0.01, 0.81, 25.26], [2.37, 5.38, 24.74], [2.38, 7.53, 7.49], [0.04, 9.38, 7.49], [4.47, 7.37, 7.59], [2.13, 9.55, 7.59], [2.45, 10.34, 8.96], [0.1, 6.57, 8.96], [4.11, 10.66, 8.98], [1.77, 6.25, 8.98], [2.11, 9.56, 10.35], [4.46, 7.35, 10.35], [4.68, 9.4, 10.57], [2.33, 7.51, 10.58], [2.34, 10.34, 12.25], [4.68, 6.57, 12.25], [4.45, 10.16, 12.47], [2.11, 6.75, 12.47], [2.44, 7.54, 13.84], [0.1, 9.37, 13.84], [4.11, 7.84, 13.84], [1.76, 9.08, 13.84], [2.11, 6.75, 15.2], [4.45, 10.16, 15.2], [4.68, 6.57, 15.42], [2.34, 10.34, 15.42], [2.34, 7.52, 17.1], [4.68, 9.39, 17.1], [4.45, 7.35, 17.32], [2.11, 9.56, 17.32], [2.44, 10.36, 18.68], [0.1, 6.55, 18.68], [4.11, 10.65, 18.68], [1.76, 6.26, 18.68], [2.11, 9.56, 20.05], [4.45, 7.35, 20.05], [0.02, 9.37, 20.18], [2.33, 7.5, 20.35], [2.38, 10.52, 21.78], [4.68, 6.46, 22.02], [4.44, 10.33, 21.89], [2.09, 6.57, 22.4], [2.47, 7.74, 23.48], [0.1, 9.48, 23.18], [4.11, 7.96, 23.26], [1.76, 9.19, 23.15], [2.19, 7.44, 25.07], [4.43, 10.13, 24.59], [-0.01, 8.16, 25.41], [2.33, 10.19, 24.98], [2.38, 13.17, 7.49], [0.04, 15.02, 7.49], [4.47, 13.0, 7.59], [2.13, 15.18, 7.59], [2.45, 15.98, 8.96], [0.1, 12.21, 8.96], [4.11, 16.3, 8.98], [1.77, 11.89, 8.98], [2.11, 15.2, 10.35], [4.46, 12.99, 10.35], [4.68, 15.04, 10.57], [2.33, 13.15, 10.58], [2.34, 15.97, 12.25], [4.68, 12.21, 12.25], [4.45, 15.8, 12.47], [2.11, 12.38, 12.47], [2.44, 13.18, 13.84], [0.1, 15.01, 13.84], [4.11, 13.47, 13.84], [1.76, 14.71, 13.84], [2.11, 12.38, 15.2], [4.45, 15.8, 15.2], [4.68, 12.21, 15.42], [2.34, 15.97, 15.42], [2.34, 13.16, 17.1], [4.68, 15.03, 17.1], [4.45, 12.98, 17.32], [2.11, 15.2, 17.32], [2.44, 16.0, 18.68], [0.1, 12.19, 18.68], [4.11, 16.29, 18.68], [1.76, 11.89, 18.68], [2.11, 15.2, 20.05], [4.45, 12.98, 20.05], [4.66, 15.06, 20.33], [2.33, 13.18, 20.26], [2.3, 16.0, 22.05], [0.01, 12.32, 21.95], [4.46, 15.83, 22.33], [2.1, 12.48, 22.2], [2.45, 13.17, 23.63], [0.11, 14.97, 23.69], [4.12, 13.44, 23.62], [1.78, 14.71, 23.66], [2.13, 12.31, 24.98], [4.46, 15.65, 25.14], [-0.0, 12.05, 25.12], [2.34, 15.94, 25.25], [4.63, 12.37, 48.53], [2.28, 14.19, 47.71], [2.29, 8.78, 47.68], [4.63, 15.05, 46.2], [4.63, 9.77, 45.99], [2.29, 12.15, 45.28], [2.28, 7.93, 43.95], [4.63, 13.96, 43.34], [4.63, 10.74, 42.95], [2.29, 13.25, 41.65], [2.28, 10.03, 41.25], [4.63, 16.04, 40.67], [4.63, 11.81, 39.33], [2.29, 14.26, 38.74], [2.29, 9.02, 38.36], [4.63, 14.97, 37.05], [4.63, 9.73, 36.66], [2.29, 12.18, 36.08], [2.28, 7.95, 34.73], [4.63, 13.96, 34.15], [4.63, 10.74, 33.76], [2.29, 13.25, 32.46], [2.28, 10.03, 32.07], [4.62, 16.01, 31.51], [4.64, 11.55, 30.3], [2.27, 14.36, 29.55], [2.3, 8.15, 27.83], [4.6, 15.23, 27.65], [-0.01, 9.91, 27.61], [2.28, 12.06, 27.57], [4.63, 3.91, 48.53], [2.28, 5.73, 47.71], [2.29, 0.32, 47.68], [4.63, 6.59, 46.2], [4.63, 1.31, 45.99], [2.29, 3.7, 45.28], [2.28, 16.39, 43.95], [4.63, 5.5, 43.34], [4.63, 2.29, 42.95], [2.29, 4.79, 41.65], [2.28, 1.58, 41.25], [4.63, 7.58, 40.67], [4.63, 3.35, 39.33], [2.29, 5.8, 38.74], [2.29, 0.56, 38.36], [4.63, 6.52, 37.05], [4.63, 1.27, 36.66], [2.29, 3.72, 36.08], [2.28, 16.41, 34.73], [4.63, 5.5, 34.15], [4.63, 2.29, 33.76], [2.29, 4.79, 32.46], [2.28, 1.58, 32.07], [4.64, 7.73, 31.0], [4.62, 3.23, 30.26], [2.26, 5.5, 29.22], [2.27, 0.46, 29.33], [4.6, 5.26, 27.38], [4.61, 1.3, 27.88], [2.3, 2.74, 26.6]], "largest_force_eV_per_A": 0.077}, "notes_on_the_results": {"warnings": ["Alone, the slab of SrCaGe has states deep in its gap, as a face that isn't fully reconstructed does. Its bare levels, the dipole and the work may therefore be far from a real surface's, and so may the line-up where the crystals hardly bond.", "The joined cell has rearranged, moving an atom of Mg in Mg₂PN₃ by 1.6 Å and an atom of Ca in SrCaGe by 1.6 Å, and another search could end elsewhere."]}, "run_times": ["structure search with the learned potential PET-MAD and D3 (204 atoms): 565 s on 16 vCPUs (AMD EPYC).", "r²SCAN+rVV10 potentials and edges of a bulk crystal in our DFT code, 2 runs (12 atoms): 14 to 16 s each on 16 vCPUs (AMD EPYC, Intel Xeon).", "HSE06 band edges of a bulk crystal in our DFT code, 2 runs (12 atoms): 9 to 14 s each on 16 vCPUs (AMD EPYC).", "r²SCAN+rVV10 relaxation of a slab in our DFT code, 3 runs (60 to 204 atoms): 36 to 812 s each on 16 vCPUs (AMD EPYC, Intel Xeon).", "r²SCAN+rVV10 single point of a slab in our DFT code, 3 runs (60 to 204 atoms): 65 to 545 s each on 16 vCPUs (Intel Xeon)."]}